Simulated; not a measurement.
{"subject": "Diffusion of O as an interstitial along the coincidence interface of NiAl(110) with O-terminated α-quartz SiO2(0001)", "series": ["Interstitials diffusing along the coincidence interface of NiAl(110) with O-terminated α-quartz SiO2(0001), in which the moving element changes", "Diffusion of O as an interstitial along interfaces of NiAl (CsCl type), in which the liner or cap changes"], "method": "Plane-wave PAW r²SCAN, at a cutoff of 540 eV, with no spin–orbit coupling, zero-point energy, tunnelling or entropy. The periodic cell has 320 sites and one defect, 8.6 Å from its images. Its size is fixed, as are the atoms at its second interface, 12.1 Å away through the NiAl and 10.9 Å on the other side. The perfect crystal's cell has 128 sites, and meshes that are about as dense. A learned potential proposed the defect's forms and the hops between them, some of several atoms at once, from 4.5 Å into the NiAl, where heights are negative, to 1.0 Å beyond the interface. The guest wasn't tried on the sites of the SiO2 or inside that, where it may lie lower. An optimiser of ours then relaxed on r²SCAN's forces the forms that might be lowest, and the forms and saddles of the lowest routes, aiming at 0.03 eV/Å, on 2 k-points and with a Gaussian smearing of 0.25 eV. Those runs had no spin. For some lesser hop it found only a path that stays under the route's top, and no saddle. Hops in which atoms pass from site to site in a ring round the cell, or that take an antisite about half its width from the rest of the defect, were left out. Each relaxed hop was traced from end to end, in steps that move no atom by more than about 1 Å, so a short one may have no points but its ends and its top. No frequencies were calculated. Each energy is a single point on 14 k-points, with a search for lower electronic states, extrapolated from a smearing of 0.15 eV. There the program solves a few k-points and interpolates to the rest, and the search's trials take a coarser mesh. The other methods are such single points on r²SCAN's deciding structures, on 14 k-points, scaled to their own volume of NiAl: PBEsol (510 eV, lengths × 0.9993) and RPBE (510 eV, lengths × 1.0186). Lengths, charges and moments are r²SCAN's. A route is a chain of hops that carries O on without end, at least partly along the named direction, and its migration barrier is its highest point over that defect's lowest form. Each migration barrier counts from the lowest state in its own cell, so where the interface binds the mover it can have a higher one than the crystal and still carry more.", "known_errors": "In random cases without a gap, a second search, twice as hard and on another potential, changed the easiest direction's value by 0.03 eV on average (2% of the mean value), and by over 0.1 eV in 4 of 32, and the other direction's by 0.02 eV on average (1% of the mean value), and by over 0.1 eV in 3 of 32. In tests, mostly of metals' grain boundaries, a new search in a cell of about twice the area changed the easiest direction's value by 0.15 eV on average (8% of the mean value), and by over 0.1 eV in 7 of 12, and the other direction's by 0.13 eV on average (6% of the mean value), and by over 0.1 eV in 3 of 11. One ordered boundary or interface at 0 K isn't a real one, which is more disordered and has many routes.", "lab_check": "This sort missed its lab check, of activation energies along wires' interfaces. Differences between liners or caps were off by 0.39 eV, or 128% of their measured size. Real liners and caps are often amorphous, and ours are crystals.", "clean_interface": {"method": "r²SCAN", "surface_cells_of_wire_and_partner": [15, 8], "angle_between_their_shortest_lattice_vectors_deg": 30.0, "wire_strain_percent": 0, "partner_principal_strains_percent": [2.9, 0.8], "wire_thickness_A": 12.1, "partner_thickness_A": 10.9, "wire_atoms_in_a_full_layer": 30, "wire_atoms_added_at_the_interface": 4, "wires_outer_layers": [{"atoms": 5, "spacing_from_the_partners_first_layer_A": 0.46}, {"atoms": 29, "spacing_from_the_partners_first_layer_A": 2.39}], "pairs_across_the_interface": {"Al-O": {"shortest_A": 1.72, "within_2.24_A": {"pairs_per_nm2": 14.4, "mean_A": 1.88}}, "Al-Si": {"shortest_A": 2.82}, "Ni-O": {"shortest_A": 2.18, "within_2.28_A": {"pairs_per_nm2": 1.1, "mean_A": 2.21}}, "Ni-Si": {"shortest_A": 3.21}}, "work_of_separation_J_m2": 5.68, "parted_face": "The faces keep the interface's own arrangement or number of atoms, so they aren't both perfect.", "work_of_adhesion_against_a_perfect_face_J_m2": 5.0, "work_of_parting_one_layer_within_the_wire_J_m2": 3.37, "bonds_that_the_partners_bare_face_formed_A": {"O-O": [1.44, 1.61, 1.61, 1.61, 1.61, 1.62, 1.62]}, "partner": "Every layer of it has distorted, by 0.31 to 1.19 Å.", "found_by": "learned potentials' searches over translations and the number of the wire's formula units, with the lowest forms relaxed in r²SCAN. The orientation and termination were chosen, and the interface was kept sharp.", "antisites": "The clean interface already has Ni on sites of the crystal's Al (1.3 to 1.6 Å from the plane). Sites here are named by their atoms in the clean cell. So a guest or vacancy in such an atom's place is really on the other sublattice, and its binding includes that antisite's removal, while the other element in its place restores the crystal's order."}, "doubts": ["Some of these results are doubtful; see the notes after them."], "in_the_perfect_crystal": [{"defect": "O as an interstitial", "searched": {"PET-MAD": {"starts": 19, "forms": 1, "paths": 5}, "r²SCAN": {"forms": 2, "paths": 1, "further_tops_looked_at": 1}}, "forms": [{"form": "A", "O": {"neighbours_A": {"Al": [1.77, 1.77], "Ni": [1.92, 1.92]}, "next_atom_beyond_those_A": 2.62, "Voronoi_volume_A3": 8.4, "Bader_charge_e": -1.6}, "over_the_lowest_form_eV": {"r²SCAN": 0.0}}, {"form": "B", "O": {"neighbours_A": {"Al": [1.73, 1.73], "Ni": [2.14, 2.14, 2.23, 2.23]}, "next_atom_beyond_those_A": 3.18, "Voronoi_volume_A3": 8.2, "Bader_charge_e": -1.6}, "over_the_lowest_form_eV": {"r²SCAN": 0.06}}], "main_hops": [{"hop": 1, "between_forms": ["B", "B"], "atoms_that_move_A": [["O", 2.03]], "O_at_the_top": {"neighbours_A": {"Al": [1.73, 1.73], "Ni": [2.14, 2.14, 2.23, 2.23]}, "next_atom_beyond_those_A": 3.18, "Voronoi_volume_A3": 8.2, "Bader_charge_e": -1.6}, "top": "Its higher end, as no barrier was found between the two.", "top_over_its_two_ends_eV": {"r²SCAN": [0.0, 0.0]}, "top_over_the_lowest_form_eV": {"r²SCAN": 0.06}}], "lowest_route_in_any_direction": {"hops_in_a_repeat": 2, "repeat_A": 2.86, "highest_hop": 1, "migration_barrier_eV": {"r²SCAN": 0.06, "PBEsol": 0.15, "RPBE": 0.09}}}], "at_the_interface": [{"defect": "O as an interstitial", "searched": {"PET-MAD": {"starts": 224, "forms": 112, "paths": 378}, "r²SCAN": {"forms": 49, "paths": 27, "further_tops_looked_at": 16}}, "forms": [{"form": "A", "O": {"height_A": -0.29, "neighbours_A": {"Al": [1.78, 1.79], "Ni": [1.97]}, "next_atom_beyond_those_A": 2.81, "Voronoi_volume_A3": 13.0, "moment_muB": 0.02}, "atoms_between_sites": ["Al", "O"], "host_atoms_well_off_their_sites": 1, "over_the_lowest_form_eV": {"r²SCAN": 0.0}}, {"form": "B", "O": {"height_A": -0.2, "neighbours_A": {"Al": [1.84, 1.85, 1.94], "Ni": [1.97]}, "next_atom_beyond_those_A": 2.64, "Voronoi_volume_A3": 10.3}, "atoms_between_sites": ["Al", "O"], "host_atoms_well_off_their_sites": 1, "over_the_lowest_form_eV": {"r²SCAN": 0.04}}, {"form": "C", "O": {"height_A": -0.3, "neighbours_A": {"Al": [1.78, 1.78], "Ni": [1.96]}, "next_atom_beyond_those_A": 2.85, "Voronoi_volume_A3": 13.1}, "over_the_lowest_form_eV": {"r²SCAN": 0.09}}, {"form": "D", "O": {"height_A": -0.27, "neighbours_A": {"Al": [1.78, 1.8], "Ni": [2.0]}, "next_atom_beyond_those_A": 2.8, "Voronoi_volume_A3": 13.8}, "over_the_lowest_form_eV": {"r²SCAN": 0.14}}, {"form": "E", "O": {"height_A": -0.72, "neighbours_A": {"Al": [1.85, 1.9], "Ni": [1.94, 2.0]}, "next_atom_beyond_those_A": 2.62, "Voronoi_volume_A3": 10.7}, "over_the_lowest_form_eV": {"r²SCAN": 0.69}}, {"form": "F", "O": {"height_A": -0.11, "neighbours_A": {"Al": [1.86, 1.9], "Ni": [1.97, 2.03]}, "next_atom_beyond_those_A": 2.73, "Voronoi_volume_A3": 12.6, "Bader_charge_e": -1.46}, "over_the_lowest_form_eV": {"r²SCAN": 0.71}}, {"form": "G", "O": {"height_A": -0.58, "neighbours_A": {"Al": [1.75, 1.75], "Ni": [1.96]}, "next_atom_beyond_those_A": 2.68, "Voronoi_volume_A3": 11.6, "Bader_charge_e": -1.59}, "over_the_lowest_form_eV": {"r²SCAN": 0.86}}, {"form": "H", "O": {"height_A": -0.51, "neighbours_A": {"Ni": [1.82, 1.82], "Al": [1.83]}, "next_atom_beyond_those_A": 2.52, "Voronoi_volume_A3": 13.0}, "over_the_lowest_form_eV": {"r²SCAN": 1.14}}, {"form": "I", "O": {"height_A": -0.47, "neighbours_A": {"Al": [1.87, 1.92], "Ni": [1.96, 2.01]}, "next_atom_beyond_those_A": 2.68, "Voronoi_volume_A3": 13.6}, "atoms_between_sites": ["O", "O"], "host_atoms_well_off_their_sites": 1, "over_the_lowest_form_eV": {"r²SCAN": 1.6}}, {"form": "J", "O": {"height_A": -0.33, "neighbours_A": {"Al": [1.71], "Ni": [1.83, 1.99, 2.0]}, "next_atom_beyond_those_A": 2.55, "Voronoi_volume_A3": 11.2, "Bader_charge_e": -1.39, "moment_muB": 0.05}, "over_the_lowest_form_eV": {"r²SCAN": 1.8}}], "main_hops": [{"hop": 1, "between_forms": ["F", "J"], "atoms_that_move_A": [["O", 1.41]], "O_at_the_top": {"height_A": -0.33, "neighbours_A": {"Al": [1.71], "Ni": [1.83, 1.99, 2.0]}, "next_atom_beyond_those_A": 2.55, "Voronoi_volume_A3": 11.2, "Bader_charge_e": -1.39, "moment_muB": 0.05}, "top": "Its higher end, as no barrier was found between the two.", "top_over_its_two_ends_eV": {"r²SCAN": [1.09, 0.0]}, "top_over_the_lowest_form_eV": {"r²SCAN": 1.8}}, {"hop": 2, "between_forms": ["H", "I"], "atoms_that_move_A": [["O", 2.1]], "O_at_the_top": {"height_A": -0.36, "neighbours_A": {"Al": [1.81], "Ni": [1.9, 1.96]}, "next_atom_beyond_those_A": 2.39, "Voronoi_volume_A3": 14.6}, "top": "A saddle that converged only to 0.04 eV/Å.", "top_over_its_two_ends_eV": {"r²SCAN": [0.75, 0.29]}, "top_over_the_lowest_form_eV": {"r²SCAN": 1.89}}, {"hop": 3, "between_forms": ["D", "J"], "atoms_that_move_A": [["O", 2.89]], "O_at_the_top": {"height_A": -0.63, "neighbours_A": {"Al": [1.88, 2.23], "Ni": [1.9, 1.98, 2.01]}, "next_atom_beyond_those_A": 2.53, "Voronoi_volume_A3": 9.7, "Bader_charge_e": -1.4}, "top_over_its_two_ends_eV": {"r²SCAN": [1.87, 0.21]}, "top_over_the_lowest_form_eV": {"r²SCAN": 2.01}}, {"hop": 4, "between_forms": ["G", "E"], "atoms_that_move_A": [["O", 2.13]], "O_at_the_top": {"height_A": -0.5, "neighbours_A": {"Al": [1.71], "Ni": [1.83]}, "next_atom_beyond_those_A": 2.47, "Voronoi_volume_A3": 13.0, "Bader_charge_e": -1.4}, "top_over_its_two_ends_eV": {"r²SCAN": [1.17, 1.34]}, "top_over_the_lowest_form_eV": {"r²SCAN": 2.03}}], "lowest_route_along_[001]": {"hops_in_a_repeat": 22, "repeat_A": {"[001]": 8.59, "[1-10]": 20.25}, "highest_hop": 4, "migration_barrier_eV": {"r²SCAN": 2.03, "PBEsol": 1.87, "RPBE": 2.03}}, "lowest_route_along_[1-10]": {"hops_in_a_repeat": 22, "repeat_A": {"[001]": 8.59, "[1-10]": 20.25}, "highest_hop": 4, "migration_barrier_eV": {"r²SCAN": 2.03, "PBEsol": 1.87, "RPBE": 2.03}}}], "result": {"in the perfect crystal": {"migration_barrier_eV": {"r²SCAN": 0.06, "PBEsol": 0.15, "RPBE": 0.09}}, "along [001]": {"migration_barrier_eV": {"r²SCAN": 2.03, "PBEsol": 1.87, "RPBE": 2.03}}, "along [1-10]": {"migration_barrier_eV": {"r²SCAN": 2.03, "PBEsol": 1.87, "RPBE": 2.03}}, "segregation_energy_eV_negative_if_bound": {"r²SCAN": -3.38, "PBEsol": -2.94, "RPBE": -3.08}, "easiest_top_over_the_lowest_state_in_the_perfect_crystal_eV": {"r²SCAN": -1.35, "PBEsol": -1.07, "RPBE": -1.04}, "easiest_direction_less_the_perfect_crystal_eV": {"r²SCAN": 1.97, "PBEsol": 1.71, "RPBE": 1.94}, "agreement": "The methods agree on the sign. In r²SCAN, PBEsol and RPBE the migration barrier is higher along the interface. They span 0.26 eV, or 13% of the largest.", "with_the_segregation_energy_counted": {"about": "That difference plus the segregation energy is the change in the activation energy of the flux that this defect carries, while it's dilute and in equilibrium with the perfect crystal. A strongly bound one soon fills its sites, and then gains less. Another defect may carry more.", "easiest_direction_less_the_perfect_crystal_eV": {"r²SCAN": -1.41, "PBEsol": -1.23, "RPBE": -1.13}, "agreement": "The methods agree on the sign. In r²SCAN, PBEsol and RPBE that flux has a lower activation energy along the interface. They span 0.28 eV, or 20% of the largest."}, "log10_rates": {"about": "The common logarithm of (kT/h) exp(−E/kT), per second, with that migration barrier as E. The prefactor is assumed, and entropies and correlation are left out, so it may be off by a few powers of ten. It's for a defect that is already there.", "at_100_C": {"easiest direction": {"r²SCAN": -14.5, "PBEsol": -12.4, "RPBE": -14.5, "spread": 2.1}, "perfect crystal": {"r²SCAN": 12.1, "PBEsol": 10.9, "RPBE": 11.7, "spread": 1.2}}, "at_400_C": {"easiest direction": {"r²SCAN": -2.1, "PBEsol": -0.9, "RPBE": -2.1, "spread": 1.2}, "perfect crystal": {"r²SCAN": 12.7, "PBEsol": 12.0, "RPBE": 12.5, "spread": 0.7}}}}, "structures": {"of": "O as an interstitial, at the interface, relaxed in r²SCAN", "cell_A": [[8.5906, 0.0, 0.0], [0.0, 20.2483, 0.0], [-0.2055, -1.1179, 22.9978]], "interface_at_z_A": 11.5, "symbols": "Ni Al Ni Al Ni Al Ni Al Ni Al Ni Al Ni Al Ni Al Ni Al Ni Al Ni Al Ni Al Ni Al Ni Al Ni Al Si Si Si Si Si Si Si Si O O O O O O O O O O O O O O O O Ni Al Ni Al Ni Al Ni Al Ni Al Ni Al Ni Al Ni Al Ni Al Ni Al Ni Al Ni Al Ni Al Ni Al Ni Al Ni Al Ni Al Ni Al Ni Al Ni Al Ni Al Ni Al Ni Al Ni Al Ni Al Ni Al Ni Al Ni Al Ni Al Ni Al Ni Al Ni Al Ni Al Ni Al Ni Al Ni Al Ni Al Ni Al Ni Al Ni Al Ni Al Ni Al Ni Al Ni Al Ni Al Ni Al Ni Al Ni Al Ni Al Ni Al Ni Al Ni Al Ni Al Ni Al Ni Al Ni Al Ni Al Ni Al Ni Al Ni Al Ni Al Ni Al Ni Al Ni Al Ni Al Ni Al Ni Al Ni Al Ni Al Ni Al Ni Al Ni Al Ni Al Ni Al Ni Al O O O O O O O O O O O O O O O O Si Si Si Si Si Si Si Si O O O O O O O O O O O O O O O O Si Si Si Si Si Si Si Si O O O O O O O O O O O O O O O O Si Si Si Si Si Si Si Si O O O O O O O O O O O O O O O O Si Si Si Si Si Si Si Si O O O O O O O O O O O O O O O O Al Ni Al Ni O", "lowest_form_A": [[7.41, 20.07, 0.19], [0.32, 1.73, 0.01], [7.31, 3.6, 0.29], [-0.1, 4.44, 22.55], [7.67, 7.64, 0.39], [0.33, 8.46, 22.94], [7.73, 11.6, 0.33], [0.19, 12.48, 23.0], [7.57, 15.77, 0.08], [0.07, 16.78, 22.88], [1.77, 19.88, 0.2], [2.83, 0.67, 22.97], [2.13, 4.27, 0.26], [3.29, 5.0, 22.6], [1.57, 7.4, 0.3], [2.36, 9.73, 21.54], [1.76, 11.62, 0.53], [2.89, 12.56, 22.99], [1.49, 14.75, 22.98], [3.01, 16.68, 22.89], [4.41, 19.92, 0.24], [5.64, 0.66, 22.92], [4.51, 3.78, 0.38], [6.07, 5.73, 0.18], [3.17, 9.55, 0.44], [5.98, 9.55, 0.02], [4.38, 11.6, 0.14], [5.87, 12.32, 22.56], [4.62, 15.63, 0.08], [5.81, 16.92, 22.61], [6.15, -0.82, 20.42], [6.05, 14.71, 20.44], [5.92, 9.85, 20.38], [5.83, 4.63, 20.53], [1.69, 17.09, 20.41], [1.72, 12.2, 20.11], [1.8, 7.1, 20.4], [1.35, 2.23, 20.61], [6.41, 18.18, 21.43], [6.56, 13.49, 21.38], [6.09, 8.53, 21.29], [6.87, 3.85, 21.57], [2.34, 15.92, 21.35], [2.2, 10.68, 20.13], [2.33, 6.0, 21.45], [1.42, 0.97, 21.67], [5.23, 15.69, 21.45], [5.42, 11.06, 21.35], [4.89, 5.3, 21.72], [5.48, 0.41, 21.19], [1.46, 12.82, 21.64], [1.16, 8.38, 21.2], [1.01, 3.58, 21.42], [0.73, 17.83, 21.5], [7.42, 1.66, 1.99], [0.36, 3.67, 2.02], [7.56, 5.67, 2.07], [0.37, 7.72, 2.26], [7.48, 9.67, 2.05], [0.28, 11.74, 2.32], [7.42, 13.75, 1.92], [0.33, 15.74, 1.97], [7.38, 17.82, 1.77], [0.27, 19.83, 2.03], [1.72, 1.57, 2.05], [3.12, 3.61, 2.24], [1.76, 5.72, 2.18], [3.2, 7.75, 2.06], [1.69, 9.74, 2.32], [3.27, 11.71, 2.25], [1.76, 13.72, 2.1], [3.17, 15.76, 1.94], [1.74, 17.78, 1.9], [3.12, 19.82, 2.11], [4.56, 1.62, 2.06], [6.0, 3.68, 2.2], [4.49, 5.68, 2.06], [6.0, 7.66, 2.08], [4.72, 9.72, 2.18], [6.05, 11.72, 2.07], [4.7, 13.74, 1.82], [6.06, 15.77, 1.98], [4.66, 17.8, 1.84], [6.0, 19.87, 2.05], [7.5, 3.65, 4.1], [0.32, 5.68, 4.14], [7.44, 7.67, 4.1], [0.28, 9.73, 4.21], [7.41, 11.77, 4.23], [0.29, 13.77, 4.12], [7.46, 15.78, 4.0], [0.28, 17.79, 3.91], [7.46, 19.84, 4.04], [0.28, 1.62, 4.06], [1.68, 3.65, 4.16], [3.16, 5.68, 4.16], [1.8, 7.72, 4.18], [3.22, 9.72, 4.2], [1.78, 11.74, 4.24], [3.22, 13.77, 4.09], [1.75, 15.77, 3.96], [3.18, 17.79, 3.94], [1.68, 19.84, 4.06], [3.14, 1.61, 4.11], [4.59, 3.64, 4.16], [6.03, 5.66, 4.1], [4.61, 7.67, 4.07], [6.06, 9.72, 4.16], [4.66, 11.74, 4.23], [6.03, 13.78, 4.05], [4.62, 15.8, 3.98], [6.04, 17.81, 3.95], [4.6, 19.82, 4.04], [6.03, 1.62, 4.08], [7.48, 5.69, 6.14], [0.3, 7.72, 6.15], [7.45, 9.74, 6.17], [0.29, 11.77, 6.24], [7.46, 13.8, 6.19], [0.36, 15.78, 6.06], [7.51, 17.79, 5.97], [0.29, 19.85, 6.08], [7.49, 1.63, 6.12], [0.3, 3.68, 6.18], [1.71, 5.72, 6.18], [3.2, 7.71, 6.16], [1.75, 9.74, 6.2], [3.21, 11.76, 6.23], [1.77, 13.75, 6.16], [3.14, 15.8, 6.03], [1.71, 17.82, 5.9], [3.13, 19.86, 6.05], [1.68, 1.63, 6.13], [3.12, 3.66, 6.15], [4.61, 5.65, 6.15], [6.02, 7.69, 6.12], [4.63, 9.74, 6.23], [6.05, 11.79, 6.28], [4.61, 13.8, 6.17], [6.03, 15.8, 6.04], [4.57, 17.85, 5.98], [6.05, 19.86, 6.03], [4.6, 1.66, 6.1], [6.07, 3.65, 6.15], [7.43, 7.74, 8.11], [0.27, 9.76, 8.18], [7.41, 11.86, 8.41], [0.37, 13.8, 8.18], [7.56, 15.83, 8.03], [0.37, 17.83, 7.99], [7.47, 19.86, 8.09], [0.29, 1.64, 8.17], [7.54, 3.67, 8.22], [0.28, 5.74, 8.22], [1.77, 7.72, 8.12], [3.19, 9.73, 8.2], [1.78, 11.75, 8.22], [3.2, 13.8, 8.22], [1.79, 15.79, 8.27], [3.08, 17.86, 7.93], [1.69, 19.89, 8.18], [3.14, 1.64, 8.05], [1.72, 3.69, 8.27], [3.16, 5.7, 8.14], [4.61, 7.72, 8.16], [6.07, 9.77, 8.18], [4.6, 11.78, 8.33], [5.95, 13.9, 8.27], [4.51, 15.87, 8.01], [6.05, 17.83, 7.91], [4.59, 19.86, 7.98], [6.05, 1.6, 8.07], [4.54, 3.66, 8.11], [6.08, 5.68, 8.1], [7.45, 9.65, 10.09], [0.28, 11.81, 10.39], [7.47, 13.91, 9.97], [0.26, 16.0, 10.26], [7.44, 17.91, 9.78], [0.11, -0.32, 10.34], [7.38, 1.7, 10.04], [0.39, 3.63, 10.61], [0.28, 7.64, 10.06], [0.92, 8.03, 12.2], [1.69, 9.62, 9.98], [3.26, 11.61, 10.47], [1.76, 13.94, 10.12], [3.45, 16.3, 11.06], [1.76, 17.89, 10.03], [3.3, -0.37, 10.14], [1.8, 1.65, 10.01], [3.24, 3.72, 10.47], [1.77, 5.69, 10.02], [3.16, 7.7, 10.42], [4.69, 9.69, 10.04], [6.04, 11.8, 10.62], [6.04, 15.95, 9.86], [5.96, 17.73, 11.66], [5.93, 19.82, 10.15], [5.59, 1.08, 11.94], [4.58, 1.68, 9.91], [5.98, 3.66, 10.04], [4.66, 5.74, 9.96], [6.1, 7.7, 10.23], [4.36, 17.21, 12.48], [4.55, 12.43, 11.66], [4.96, 6.82, 13.17], [4.44, 1.68, 13.1], [0.02, 15.35, 11.91], [0.48, 9.46, 13.04], [0.64, 4.19, 12.32], [0.2, -0.41, 12.28], [7.02, 17.28, 12.97], [7.61, 11.38, 11.74], [7.06, 5.58, 12.3], [7.08, 1.52, 12.74], [3.2, 14.7, 11.82], [2.76, 7.96, 12.29], [3.64, 4.12, 12.25], [2.66, 19.17, 13.07], [8.1, 16.14, 13.21], [8.15, 10.75, 13.2], [8.33, 5.18, 13.19], [8.22, 0.65, 13.41], [3.93, 13.56, 12.73], [3.81, 7.82, 13.54], [4.01, 3.14, 13.5], [3.88, 18.3, 13.6], [5.16, 19.24, 13.87], [5.14, 14.29, 13.53], [4.43, 9.26, 13.98], [5.29, 4.14, 13.94], [0.87, 17.15, 13.67], [0.39, 11.96, 13.89], [0.61, 6.61, 13.69], [0.78, 1.62, 13.98], [7.58, 15.09, 14.33], [6.82, 10.37, 14.01], [7.78, 4.6, 14.61], [7.59, -0.24, 14.64], [2.98, 12.76, 13.81], [2.96, 7.2, 14.77], [2.92, 3.06, 14.68], [3.31, 17.45, 14.86], [6.12, -0.66, 15.15], [6.12, 14.55, 14.81], [5.71, 9.63, 14.89], [6.31, 4.38, 15.23], [1.72, 17.26, 15.13], [1.77, 12.16, 14.73], [1.44, 6.94, 15.16], [1.74, 2.07, 15.19], [6.17, 18.27, 16.04], [6.25, 13.14, 15.57], [6.28, 8.28, 15.58], [6.23, 3.07, 16.13], [1.44, 15.86, 15.79], [2.06, 10.73, 15.46], [1.4, 5.64, 16.11], [2.27, 0.71, 15.87], [5.51, 15.67, 15.82], [5.28, 10.68, 16.03], [5.81, 5.68, 16.03], [5.43, 0.56, 15.95], [1.49, 13.22, 15.92], [0.92, 8.3, 15.85], [0.98, 2.97, 16.3], [1.18, 18.51, 15.97], [5.8, 16.9, 16.82], [5.72, 12.09, 16.68], [6.05, 7.14, 16.7], [5.69, 1.78, 16.95], [1.52, 14.58, 16.76], [1.54, 9.65, 16.56], [1.25, 4.35, 17.09], [1.75, -0.48, 16.83], [4.47, 17.1, 17.72], [4.39, 12.62, 17.4], [4.77, 7.48, 17.61], [4.29, 2.17, 17.66], [0.21, 14.62, 17.71], [0.37, 10.25, 17.5], [-0.09, 4.62, 17.96], [0.52, 0.04, 17.73], [7.12, 16.64, 17.69], [6.91, 11.9, 17.73], [7.39, 7.03, 17.61], [6.81, 1.37, 18.01], [2.9, 14.73, 17.6], [2.83, 9.23, 17.45], [2.6, 4.2, 18.0], [3.03, -0.93, 17.68], [8.18, 15.83, 18.58], [8.06, 11.12, 18.53], [7.96, 5.97, 18.68], [8.08, 0.72, 18.75], [3.85, 13.73, 18.43], [3.87, 8.53, 18.45], [3.62, 3.16, 18.75], [3.9, 18.34, 18.61], [5.21, 19.07, 19.16], [5.13, 14.4, 19.15], [4.82, 9.6, 19.2], [4.85, 3.88, 19.5], [0.84, 16.72, 19.08], [0.36, 12.26, 19.26], [0.66, 6.57, 19.42], [0.2, 1.94, 19.53], [7.43, 15.35, 19.91], [7.34, 10.18, 19.64], [6.75, 5.65, 19.7], [7.6, -0.41, 19.79], [2.91, 13.12, 19.57], [3.06, 7.69, 19.57], [2.77, 2.33, 19.84], [2.96, 17.93, 19.86], [5.25, 5.38, 12.28], [4.57, 17.86, 9.69], [1.32, 18.43, 12.25], [7.39, 5.62, 10.14], [10.38, 12.3, 11.21]], "top_of_the_easiest_route_A": [[7.41, 20.07, 0.19], [0.32, 1.73, 0.01], [7.31, 3.6, 0.29], [-0.1, 4.44, 22.55], [7.67, 7.64, 0.39], [0.33, 8.46, 22.94], [7.73, 11.6, 0.33], [0.19, 12.48, 23.0], [7.57, 15.77, 0.08], [0.07, 16.78, 22.88], [1.77, 19.88, 0.2], [2.83, 0.67, 22.97], [2.13, 4.27, 0.26], [3.29, 5.0, 22.6], [1.57, 7.4, 0.3], [2.36, 9.73, 21.54], [1.76, 11.62, 0.53], [2.89, 12.56, 22.99], [1.49, 14.75, 22.98], [3.01, 16.68, 22.89], [4.41, 19.92, 0.24], [5.64, 0.66, 22.92], [4.51, 3.78, 0.38], [6.07, 5.73, 0.18], [3.17, 9.55, 0.44], [5.98, 9.55, 0.02], [4.38, 11.6, 0.14], [5.87, 12.32, 22.56], [4.62, 15.63, 0.08], [5.81, 16.92, 22.61], [6.15, -0.82, 20.42], [6.05, 14.71, 20.44], [5.92, 9.85, 20.38], [5.83, 4.63, 20.53], [1.69, 17.09, 20.41], [1.72, 12.2, 20.11], [1.8, 7.1, 20.4], [1.35, 2.23, 20.61], [6.41, 18.18, 21.43], [6.56, 13.49, 21.38], [6.09, 8.53, 21.29], [6.87, 3.85, 21.57], [2.34, 15.92, 21.35], [2.2, 10.68, 20.13], [2.33, 6.0, 21.45], [1.42, 0.97, 21.67], [5.23, 15.69, 21.45], [5.42, 11.06, 21.35], [4.89, 5.3, 21.72], [5.48, 0.41, 21.19], [1.46, 12.82, 21.64], [1.16, 8.38, 21.2], [1.01, 3.58, 21.42], [0.73, 17.83, 21.5], [7.42, 1.65, 2.0], [0.37, 3.65, 2.02], [7.56, 5.65, 2.06], [0.38, 7.7, 2.27], [7.48, 9.66, 2.06], [0.28, 11.71, 2.32], [7.42, 13.73, 1.91], [0.32, 15.73, 1.97], [7.37, 17.8, 1.77], [0.26, 19.81, 2.04], [1.72, 1.55, 2.05], [3.12, 3.59, 2.24], [1.78, 5.7, 2.18], [3.2, 7.74, 2.06], [1.69, 9.72, 2.32], [3.27, 11.68, 2.25], [1.76, 13.7, 2.1], [3.17, 15.74, 1.94], [1.73, 17.76, 1.9], [3.12, 19.8, 2.11], [4.56, 1.6, 2.06], [6.0, 3.66, 2.19], [4.5, 5.67, 2.06], [6.02, 7.65, 2.09], [4.72, 9.7, 2.19], [6.05, 11.71, 2.07], [4.7, 13.73, 1.82], [6.06, 15.75, 1.98], [4.66, 17.79, 1.84], [6.0, 19.86, 2.05], [7.51, 3.62, 4.07], [0.34, 5.64, 4.13], [7.45, 7.63, 4.12], [0.29, 9.69, 4.22], [7.42, 11.74, 4.22], [0.29, 13.74, 4.12], [7.45, 15.74, 4.01], [0.26, 17.76, 3.92], [7.46, 19.82, 4.06], [0.29, 1.59, 4.06], [1.7, 3.61, 4.16], [3.17, 5.64, 4.16], [1.81, 7.68, 4.17], [3.22, 9.69, 4.2], [1.78, 11.71, 4.24], [3.22, 13.74, 4.08], [1.74, 15.74, 3.96], [3.18, 17.76, 3.93], [1.68, 19.8, 4.06], [3.14, 1.57, 4.1], [4.58, 3.61, 4.14], [6.04, 5.63, 4.09], [4.61, 7.65, 4.08], [6.08, 9.68, 4.17], [4.67, 11.71, 4.22], [6.03, 13.74, 4.05], [4.62, 15.77, 3.99], [6.04, 17.78, 3.96], [4.59, 19.79, 4.04], [6.02, 1.59, 4.08], [7.5, 5.64, 6.11], [0.32, 7.67, 6.17], [7.47, 9.68, 6.2], [0.3, 11.72, 6.25], [7.46, 13.74, 6.18], [0.35, 15.74, 6.06], [7.49, 17.77, 6.01], [0.29, 19.8, 6.1], [7.48, 1.58, 6.1], [0.33, 3.62, 6.16], [1.73, 5.66, 6.19], [3.21, 7.66, 6.16], [1.76, 9.7, 6.23], [3.21, 11.71, 6.22], [1.77, 13.71, 6.15], [3.13, 15.75, 6.04], [1.71, 17.78, 5.88], [3.12, 19.81, 6.06], [1.71, 1.57, 6.13], [3.14, 3.61, 6.17], [4.63, 5.61, 6.13], [6.05, 7.65, 6.13], [4.65, 9.68, 6.23], [6.06, 11.73, 6.25], [4.61, 13.74, 6.16], [6.03, 15.75, 6.05], [4.55, 17.78, 5.99], [6.02, 19.8, 6.04], [4.57, 1.6, 6.1], [6.05, 3.6, 6.1], [7.46, 7.67, 8.14], [0.31, 9.68, 8.21], [7.41, 11.77, 8.36], [0.37, 13.73, 8.16], [7.58, 15.76, 8.04], [0.35, 17.77, 7.98], [7.43, 19.78, 8.11], [0.28, 1.59, 8.13], [7.48, 3.6, 8.06], [0.29, 5.66, 8.22], [1.81, 7.66, 8.15], [3.2, 9.67, 8.2], [1.8, 11.72, 8.27], [3.21, 13.72, 8.2], [1.78, 15.71, 8.32], [3.06, 17.8, 7.95], [1.68, 19.85, 8.21], [3.15, 1.59, 8.12], [1.73, 3.63, 8.27], [3.23, 5.62, 8.12], [4.64, 7.66, 8.15], [6.09, 9.7, 8.18], [4.64, 11.7, 8.27], [5.96, 13.82, 8.24], [4.47, 15.78, 8.03], [6.0, 17.75, 7.94], [4.55, 19.78, 8.0], [6.0, 1.53, 8.04], [4.61, 3.59, 8.15], [6.12, 5.62, 8.09], [7.48, 9.62, 10.11], [0.31, 11.76, 10.34], [7.49, 13.81, 9.95], [0.24, 15.87, 10.32], [7.4, 17.77, 9.78], [0.09, -0.52, 10.33], [7.33, 1.39, 9.94], [0.63, 3.96, 10.97], [0.35, 7.64, 10.09], [0.96, 8.06, 12.24], [1.73, 9.72, 10.07], [3.27, 11.62, 10.36], [1.8, 13.65, 10.12], [3.28, 15.82, 10.39], [1.69, 17.83, 9.99], [3.27, -0.45, 10.18], [1.78, 1.65, 10.04], [3.36, 3.69, 10.43], [1.86, 5.7, 9.98], [3.18, 7.7, 10.44], [4.69, 9.66, 10.03], [6.05, 11.74, 10.58], [6.04, 15.8, 9.86], [5.96, 17.53, 11.68], [5.87, 19.68, 10.19], [5.43, 0.71, 12.2], [4.64, 1.59, 9.97], [6.17, 3.54, 10.07], [4.74, 5.7, 9.96], [6.1, 7.69, 10.25], [4.53, 17.18, 12.64], [4.57, 12.35, 11.64], [4.97, 6.76, 13.22], [4.25, 1.65, 13.05], [0.17, 15.35, 12.02], [0.55, 9.51, 13.08], [0.88, 4.41, 12.67], [0.25, -0.39, 12.26], [7.18, 17.35, 12.92], [7.63, 11.33, 11.72], [7.13, 5.52, 12.36], [6.87, 1.3, 12.95], [3.14, 14.53, 11.67], [2.79, 7.92, 12.31], [3.75, 4.13, 12.22], [2.79, 19.19, 12.89], [8.19, 16.18, 13.25], [8.17, 10.76, 13.2], [8.36, 5.3, 13.37], [8.21, 0.61, 13.43], [3.95, 13.52, 12.66], [3.85, 7.8, 13.56], [4.0, 3.13, 13.49], [3.98, 18.35, 13.55], [5.22, 19.44, 13.77], [5.13, 14.29, 13.48], [4.47, 9.24, 13.95], [5.32, 4.07, 13.98], [0.96, 17.22, 13.71], [0.4, 12.01, 13.85], [0.56, 6.77, 13.81], [0.72, 1.67, 13.95], [7.56, 15.16, 14.35], [6.86, 10.37, 14.02], [7.75, 4.72, 14.76], [7.73, -0.34, 14.69], [2.96, 12.73, 13.72], [2.98, 7.26, 14.81], [2.9, 3.1, 14.67], [3.36, 17.7, 14.91], [6.19, -0.63, 15.11], [6.09, 14.58, 14.77], [5.74, 9.63, 14.89], [6.26, 4.4, 15.3], [1.81, 17.34, 15.16], [1.77, 12.19, 14.7], [1.46, 7.01, 15.24], [1.7, 2.1, 15.16], [6.09, 18.24, 15.92], [6.24, 13.16, 15.53], [6.29, 8.28, 15.59], [6.24, 3.11, 16.23], [1.59, 15.89, 15.75], [2.05, 10.78, 15.46], [1.42, 5.69, 16.15], [2.22, 0.73, 15.83], [5.45, 15.66, 15.8], [5.3, 10.69, 16.02], [5.69, 5.69, 16.06], [5.53, 0.58, 15.94], [1.52, 13.28, 15.87], [0.94, 8.36, 15.94], [0.97, 3.0, 16.29], [1.19, 18.5, 16.08], [5.75, 16.92, 16.77], [5.72, 12.12, 16.65], [6.02, 7.14, 16.71], [5.7, 1.79, 16.98], [1.55, 14.63, 16.74], [1.56, 9.72, 16.59], [1.25, 4.37, 17.09], [1.74, -0.43, 16.85], [4.42, 17.16, 17.68], [4.38, 12.65, 17.37], [4.75, 7.53, 17.62], [4.27, 2.15, 17.66], [0.2, 14.71, 17.62], [0.37, 10.34, 17.5], [-0.08, 4.62, 17.98], [0.51, 0.1, 17.73], [7.08, 16.69, 17.67], [6.9, 11.96, 17.72], [7.37, 7.01, 17.6], [6.77, 1.37, 18.08], [2.88, 14.74, 17.64], [2.84, 9.32, 17.48], [2.6, 4.2, 18.0], [3.04, -0.82, 17.72], [8.15, 15.87, 18.55], [8.04, 11.17, 18.54], [7.96, 5.97, 18.68], [8.07, 0.73, 18.78], [3.85, 13.73, 18.44], [3.86, 8.57, 18.46], [3.62, 3.15, 18.74], [3.88, 18.38, 18.6], [5.22, 19.06, 19.16], [5.12, 14.4, 19.15], [4.82, 9.63, 19.21], [4.86, 3.88, 19.5], [0.82, 16.74, 19.09], [0.35, 12.3, 19.27], [0.65, 6.59, 19.42], [0.18, 1.95, 19.55], [7.42, 15.34, 19.87], [7.33, 10.21, 19.63], [6.75, 5.65, 19.71], [7.61, -0.42, 19.81], [2.93, 13.1, 19.58], [3.05, 7.7, 19.57], [2.77, 2.32, 19.84], [2.95, 17.93, 19.84], [5.32, 5.34, 12.3], [4.53, 17.73, 9.76], [1.37, 18.42, 12.24], [7.42, 5.65, 10.13], [-0.35, 2.57, 11.0]]}, "notes_on_the_results": {"doubts": ["For O as an interstitial, at the interface: its lowest form also has Al of the clean cell over 0.7 Å from any site, as when the guest pushes an atom aside or takes its place, or the other material flexes. The relaxed hops of its routes don't pass that form, so its barriers assume equilibrium between the forms, and leaving it may take more."]}, "run_times": ["search for forms and paths on the learned potential PET-MAD (321 atoms): 24,854 s on 16 vCPUs (Intel Xeon).", "r²SCAN relaxations of forms, paths and saddles in the DFT code, 86 runs (321 atoms): 258 to 6,535 s each on 16 vCPUs (AMD EPYC, AMD EPYC 9755, Intel Xeon, Intel Xeon 6975P-C, Intel Xeon Platinum 8488C).", "search for forms and paths on the learned potential PET-MAD, 12 runs (129 to 321 atoms): 3 to 15,407 s each on 8 vCPUs (AMD EPYC, Intel Xeon).", "r²SCAN single point, with a search for lower electronic states, in the DFT code, 14 runs (321 atoms): 98 to 151 s each on one H100.", "PBEsol stresses of the perfect crystal, for its lattice, in the DFT code (2 atoms): 5 s on 16 vCPUs (AMD EPYC).", "PBEsol single point, with a search for lower electronic states, in the DFT code, 4 runs (321 atoms): 41 to 56 s each on one H100.", "RPBE stresses of the perfect crystal, for its lattice, in the DFT code (2 atoms): 7 s on 16 vCPUs (AMD EPYC).", "RPBE single point, with a search for lower electronic states, in the DFT code, 4 runs (321 atoms): 44 to 52 s each on one H100.", "r²SCAN single point, with a search for lower electronic states, in the DFT code, 2 runs (128 to 320 atoms): 32 to 96 s each on one H200.", "PBEsol single point, with a search for lower electronic states, in the DFT code, 2 runs (128 to 320 atoms): 19 to 37 s each on one H200.", "RPBE single point, with a search for lower electronic states, in the DFT code, 2 runs (128 to 320 atoms): 20 to 40 s each on one H200.", "r²SCAN relaxations of forms, paths and saddles in the DFT code, 3 runs (129 atoms): 312 to 337 s each on 8 vCPUs (AMD EPYC, Intel Xeon).", "r²SCAN single point, with a search for lower electronic states, in the DFT code, 2 runs (129 atoms): 263 to 410 s each on 16 vCPUs (AMD EPYC).", "PBEsol single point, with a search for lower electronic states, in the DFT code, 2 runs (129 atoms): 84 to 278 s each on 16 vCPUs (AMD EPYC, Intel Xeon).", "RPBE single point, with a search for lower electronic states, in the DFT code, 2 runs (129 atoms): 108 to 128 s each on 16 vCPUs (AMD EPYC, AMD EPYC 9R45)."]}